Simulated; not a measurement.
{"material": "P31c Ge₃N₄(10-10) on Pm-3m CsPbF₃(110)", "family": "junctions of semiconductors and insulators", "design": {"substrate": "CsPbF3", "film": "Ge3N4", "fit": 1}, "method": "One abrupt interface between two stoichiometric slabs in vacuum, at 0 K, with the film strained to the substrate. Indices are on the axes of each space group's standard setting. Each crystal was relaxed beforehand in r²SCAN+rVV10 in VASP. The learned potential PET-MAD ranked its faces and endings, and with D3 chose the arrangement, and but for magnetic metals and some other magnets set the film's thinning and inner displacements and each slab's far face, which DFT holds as they are. r²SCAN+rVV10 in our DFT code (PAW, 480 eV, dipole correction) relaxed up to 6 Å on each side of the interface, and the same atoms of each slab alone, for up to three pairs of endings. The values are those of the pair with the highest work of separation less the cost of its two cuts, which is the potential's less what the bare slabs gain in DFT. Band edges are those of the unstrained bulk crystals in HSE06, plus any spin–orbit shift, lined up by the atoms' potentials in each slab's middle, and followed to the interface along any field there. The spin–orbit shifts of CsPbF₃ are HSE06's own, on that build. They're how far the whole zone's edges move, against the mean potential, when the coupling is turned on. The spin–orbit shifts of Ge₃N₄ are from r²SCAN in VASP.", "check_against_measurements": {"summary": "The valence offsets were compared with published measurements on 103 pairs, whatever face was measured, and the conduction offsets on 40, many of them derived from measured gaps. They were 0.91 and 0.93 eV off (root mean square). Half of the valence offsets were within 0.38 eV, but 19 missed by over 1 eV, and the worst by 3.9 eV. Sorted afterwards, those with a face that is said to be made neutral by a partly filled plane, or with a warning of a field, did no better than predicting no change, and those with a gap of over 6 eV were about 1.2 eV off. The work and the dipole are unchecked. About a fifth of the library was added after this comparison: most of its magnets, ordered alloys and semimetals, every crystal of over 24 atoms, and those with Pr, Nd or a noble gas.", "properties": {"valence offset": {"bar": "missed, with a mean error in a change of 0.92 eV, against a bar of 0.35 and 1.76 for predicting no change", "least_change_taken_as_resolved": "0.95 eV"}, "conduction offset": {"bar": "missed, with a mean error in a change of 0.70 eV, against a bar of 0.35 and 1.42 for predicting no change", "least_change_taken_as_resolved": "0.95 eV"}}}, "warnings": ["Only those faces of Ge₃N₄ that have small cells were tried, so it may have one of lower energy.", "Nothing tests how far the two crystals would react in time, or whether this interface could be grown. Other faces, endings or oxygen contents can give very different values."], "caution": "Some of these results are doubtful; see the notes after them.", "substrate": {"formula": "CsPbF3", "space_group": "Pm-3m", "lattice_lengths_A": [4.801, 4.801, 4.801], "face": "(110)", "cells_in_the_ending": 1, "outer_planes_before_relaxing": "F, CsPbF at 1.7 Å (the cut goes through a plane of F₂, and leaves it partly filled, with F)", "on_the_relaxed_bare_face": "each element's outermost atom lies at a depth of 0.0 Å for F, 0.7 Å for Pb and 1.0 Å for Cs", "hse06_gap_eV": 2.59, "r2scan_rvv10_gap_without_spin_orbit_coupling_eV": 3.04, "spin_orbit_coupling_included": true, "bare_ionisation_energy_eV": 4.84, "bare_electron_affinity_eV": 2.25}, "film": {"formula": "Ge3N4", "space_group": "P31c", "lattice_lengths_A": [8.207, 8.207, 5.936], "face": "(10-10)", "cells_in_the_ending": 1, "outer_planes_before_relaxing": "Ge, GeN at 0.7 Å, N₄ at 1.3 Å, Ge at 1.8 Å (the cut goes through a plane of Ge₂, and leaves it partly filled, with Ge)", "on_the_relaxed_bare_face": "each element's outermost atom lies at a depth of 0.0 Å for Ge and 0.2 Å for N", "note": "The lattice lengths are the unstrained crystal's, and the bare levels the strained film's.", "hse06_gap_eV": 3.82, "r2scan_rvv10_gap_without_spin_orbit_coupling_eV": 2.77, "spin_orbit_coupling_included": true, "bare_ionisation_energy_eV": 6.61, "bare_electron_affinity_eV": 2.79}, "fit": "2 cells of Ge₃N₄(10-10) on 3 of CsPbF₃(110), with [1-210] along [1-11], in 97.8 Å² and 258 atoms; the film is strained by +1.3% and −0.9% in the plane and −0.1% along its normal", "values": {"valence_offset_eV": -0.63, "conduction_offset_eV": 0.6, "work_of_separation_J_per_m2": 0.86, "shortest_distance_across_A": 1.78, "interface_dipole_eV": 1.15, "alignment": "straddling (type I), with the lower conduction edge in CsPbF₃ and the higher valence edge in CsPbF₃"}, "standard_errors": {}, "definitions": {"valence_offset_eV": "The film's valence edge less the substrate's.", "conduction_offset_eV": "The film's conduction edge less the substrate's.", "work_of_separation_J_per_m2": "The energy to part the interface into two relaxed slabs, with the film still strained.", "shortest_distance_across_A": "The shortest distance between an atom of the substrate and one of the film.", "interface_dipole_eV": "How far joining raises the film's levels against the substrate's, from where a common vacuum level puts them."}, "search": ["the learned potential PET-MAD, with D3's dispersion, relaxed 32 placings, and has a work of separation of 0.91 J/m² for this one", "CsPbF₃ ends, before relaxing and in one cell of its face, in F, CsPbF at 1.7 Å (the cut goes through a plane of F₂, and leaves it partly filled, with F)", "Ge₃N₄ ends, before relaxing and in one cell of its face, in Ge, GeN at 0.7 Å, N₄ at 1.3 Å, Ge at 1.8 Å (the cut goes through a plane of Ge₂, and leaves it partly filled, with Ge)"], "other_endings": [], "bonding": "shortest distance across 1.78 Å (Ge–F, the film's atom first); contacts within 1.17 times their covalent radii and 0.7 Å of both atoms' shortest: Ge–F 2.0 per nm² at 1.78–1.87 Å, N–Pb 1.0 per nm² at 2.52 Å, Ge–Pb 1.0 per nm² at 2.78 Å, N–Cs 4.1 per nm² at 3.08–3.50 Å, Ge–Cs 1.0 per nm² at 3.66 Å", "structure": {"cell_A": [[4.801, 6.79, 0.0], [-9.603, 6.79, 0.0], [0.0, 0.0, 53.76]], "symbols": "F Cs Pb F F F Cs Pb F F F Cs Pb F F F Cs Pb F F F Cs Pb F F F Cs Pb F F F Cs Pb F F F Cs Pb F F F Cs Pb F F F Cs Pb F F F Cs Pb F F F Cs Pb F F F Cs Pb F F F Cs Pb F F F Cs Pb F F F Cs Pb F F F Cs Pb F F F Cs Pb F F Ge Ge N N N N N Ge Ge Ge Ge N N N N N N Ge Ge Ge Ge N N N N N Ge Ge Ge Ge N N N N N Ge Ge Ge Ge N N N N N N Ge Ge Ge Ge N N N N N Ge Ge Ge Ge N N N N N Ge Ge Ge Ge N N N N N N Ge Ge Ge Ge N N N N N Ge Ge Ge Ge N N N N N Ge Ge Ge Ge N N N N N N Ge Ge Ge Ge N N N N N Ge Ge Ge Ge N N N N N Ge Ge Ge Ge N N N N N N Ge Ge Ge Ge N N N N N Ge Ge Ge Ge N N N N N Ge Ge Ge Ge N N N N N N Ge Ge Ge Ge N N N N N Ge Ge", "substrate_atoms": 90, "positions_from_the_learned_potential_A": [[-2.4, 9.16, 6.61], [-4.8, 10.35, 7.63], [-2.41, 7.04, 7.34], [-4.8, 7.16, 7.72], [-7.22, 5.19, 9.05], [-2.4, 8.14, 9.26], [-4.8, 6.81, 10.78], [-2.39, 10.22, 10.73], [-4.78, 10.28, 10.94], [-2.4, 8.49, 12.42], [-2.4, 11.88, 12.42], [-4.8, 10.19, 14.11], [-2.4, 6.79, 14.11], [-4.8, 6.79, 14.11], [-2.4, 11.88, 15.81], [-2.4, 8.49, 15.81], [-4.8, 6.79, 17.51], [-2.4, 10.19, 17.51], [-4.8, 10.19, 17.51], [-2.4, 8.49, 19.21], [-2.4, 11.88, 19.21], [-4.87, 10.02, 20.74], [-2.4, 6.77, 20.95], [-4.74, 6.74, 20.54], [-3.46, 12.05, 22.38], [-2.03, 8.82, 22.23], [-5.23, 6.95, 25.46], [-2.52, 10.4, 23.84], [-4.67, 9.59, 23.72], [-3.29, 12.36, 25.25], [-7.2, 9.16, 6.61], [-0.0, 3.56, 7.63], [-7.21, 7.04, 7.34], [0.0, 0.37, 7.72], [2.39, 5.19, 9.05], [-7.2, 8.14, 9.26], [0.0, 0.02, 10.78], [2.41, 3.43, 10.73], [0.02, 3.49, 10.94], [-7.2, 8.49, 12.42], [2.4, 5.09, 12.42], [-0.0, 3.4, 14.11], [-7.2, 6.79, 14.11], [0.0, 0.0, 14.11], [2.4, 5.09, 15.81], [-7.2, 8.49, 15.81], [0.0, 0.0, 17.51], [2.4, 3.4, 17.51], [-0.0, 3.4, 17.51], [-7.2, 8.49, 19.21], [2.4, 5.09, 19.21], [0.01, 3.54, 20.92], [-7.22, 6.81, 20.91], [0.07, 0.43, 20.54], [2.77, 4.85, 22.54], [-7.33, 8.68, 22.65], [-0.15, 0.77, 23.93], [-7.03, 10.27, 24.27], [0.33, 3.73, 23.94], [2.31, 6.17, 25.08], [-2.4, 2.37, 6.61], [-4.8, 3.56, 7.63], [2.4, 7.04, 7.34], [0.0, 7.16, 7.72], [-2.42, 5.19, 9.05], [2.4, 8.14, 9.26], [0.0, 6.81, 10.78], [-2.39, 3.43, 10.73], [-4.78, 3.49, 10.94], [2.4, 8.49, 12.42], [-2.4, 5.09, 12.42], [0.0, 10.19, 14.11], [2.4, 6.79, 14.11], [-0.0, 6.79, 14.11], [-2.4, 5.09, 15.81], [2.4, 8.49, 15.81], [-0.0, 6.79, 17.51], [-2.4, 3.4, 17.51], [0.0, 10.19, 17.51], [2.4, 8.49, 19.21], [-2.4, 5.09, 19.21], [-4.5, 3.42, 20.92], [2.46, 6.82, 20.91], [0.07, 6.78, 20.66], [-2.24, 4.8, 22.36], [2.24, 8.5, 22.53], [-0.13, 7.34, 24.08], [-2.46, 4.03, 24.72], [-4.68, 3.87, 24.15], [-2.58, 6.18, 24.8], [-4.58, 11.17, 47.15], [3.5, 7.55, 46.39], [1.85, 6.98, 46.94], [-5.12, 12.71, 46.48], [-0.76, 2.35, 46.75], [-0.61, 6.25, 46.54], [1.46, 3.97, 46.14], [1.04, 5.66, 45.87], [-6.72, 10.0, 45.3], [-4.99, 12.56, 44.57], [0.21, 2.79, 45.32], [-7.82, 8.72, 44.59], [3.79, 7.39, 44.45], [1.21, 6.1, 44.09], [-5.96, 11.13, 44.06], [1.52, 9.1, 44.06], [-0.61, 3.75, 43.92], [-7.24, 7.29, 43.59], [2.23, 7.49, 43.51], [0.43, 4.91, 42.95], [-6.15, 10.86, 42.28], [-0.75, 5.82, 41.88], [1.69, 4.17, 41.86], [-7.68, 7.28, 41.76], [2.17, 7.61, 41.69], [-5.35, 12.25, 41.37], [-3.55, 12.49, 41.08], [-6.55, 8.24, 40.67], [3.05, 6.54, 40.48], [1.25, 4.0, 40.07], [-0.55, 3.76, 39.79], [-7.43, 9.31, 39.47], [1.92, 5.58, 39.39], [-3.11, 2.47, 39.3], [-0.75, 0.72, 39.27], [-1.33, 2.39, 38.83], [-9.16, 6.61, 38.2], [-7.34, 9.18, 37.64], [2.38, 5.55, 37.61], [-5.41, 12.14, 37.35], [1.57, 3.99, 37.05], [-1.16, 2.68, 37.03], [-8.36, 7.77, 37.03], [-0.83, 5.69, 37.01], [1.79, 7.04, 36.7], [-4.82, 10.65, 36.45], [-0.14, 4.09, 36.42], [-1.96, 1.51, 35.85], [-8.54, 7.49, 35.22], [-3.15, 2.42, 34.78], [-0.71, 0.77, 34.76], [-5.28, 10.68, 34.67], [-0.23, 4.22, 34.59], [-7.75, 8.85, 34.27], [-5.95, 9.09, 33.98], [-4.15, 11.64, 33.58], [0.65, 3.15, 33.38], [3.65, 7.4, 32.97], [1.85, 7.15, 32.69], [-5.03, 12.7, 32.37], [-0.48, 2.19, 32.29], [-0.71, 5.86, 32.2], [1.65, 4.12, 32.18], [1.06, 5.78, 31.76], [-6.76, 10.0, 31.09], [-4.92, 12.59, 30.54], [-0.04, 2.2, 30.47], [-7.82, 8.79, 30.19], [3.93, 7.4, 30.02], [1.26, 6.05, 29.99], [-5.95, 11.18, 29.95], [1.39, 9.11, 29.59], [-0.59, 3.62, 29.45], [-7.23, 7.34, 29.14], [2.24, 7.48, 29.43], [0.5, 4.92, 28.73], [-6.12, 10.73, 28.15], [-0.96, 5.67, 27.92], [1.8, 4.55, 27.51], [-7.78, 7.28, 27.42], [2.12, 7.62, 27.58], [-5.38, 12.12, 27.1], [-3.59, 12.47, 27.06], [2.6, 6.08, 26.85], [0.22, 7.77, 47.15], [-1.3, 10.94, 46.39], [-2.95, 10.38, 46.94], [-0.32, 9.31, 46.48], [-5.56, 5.75, 46.75], [-5.41, 9.65, 46.54], [-3.34, 7.37, 46.14], [-3.76, 9.05, 45.87], [-1.92, 6.6, 45.3], [-0.19, 9.17, 44.57], [-4.59, 6.18, 45.32], [-3.02, 5.32, 44.59], [-1.01, 10.78, 44.45], [-3.59, 9.49, 44.09], [-1.16, 7.73, 44.06], [-3.28, 12.49, 44.06], [-5.41, 7.15, 43.92], [-2.44, 3.9, 43.59], [-2.57, 10.89, 43.51], [-4.37, 8.31, 42.95], [-1.34, 7.47, 42.28], [-5.55, 9.21, 41.88], [-3.11, 7.56, 41.86], [-2.88, 3.88, 41.76], [-2.63, 11.01, 41.69], [-0.55, 8.85, 41.37], [1.25, 9.09, 41.08], [-1.75, 4.85, 40.67], [-1.75, 9.94, 40.48], [-3.55, 7.4, 40.07], [-5.35, 7.15, 39.79], [-2.63, 5.91, 39.47], [-2.88, 8.98, 39.39], [-7.91, 5.86, 39.3], [-5.55, 4.12, 39.27], [-6.14, 5.79, 38.83], [-4.36, 3.21, 38.2], [-2.54, 5.78, 37.64], [-2.42, 8.95, 37.61], [-0.61, 8.74, 37.35], [-3.23, 7.38, 37.05], [-5.96, 6.08, 37.03], [-3.56, 4.38, 37.03], [-5.63, 9.08, 37.01], [-3.01, 10.44, 36.7], [-0.02, 7.25, 36.45], [-4.94, 7.48, 36.42], [-6.76, 4.91, 35.85], [-3.74, 4.09, 35.22], [-7.95, 5.82, 34.78], [-5.51, 4.17, 34.76], [-0.48, 7.28, 34.67], [-5.03, 7.61, 34.59], [-2.95, 5.46, 34.27], [-1.15, 5.7, 33.98], [0.65, 8.24, 33.58], [-4.15, 6.54, 33.38], [-1.15, 10.79, 32.97], [-2.95, 10.55, 32.69], [-0.23, 9.31, 32.37], [-5.28, 5.58, 32.29], [-5.51, 9.26, 32.2], [-3.15, 7.52, 32.18], [-3.74, 9.18, 31.75], [-1.97, 6.61, 31.1], [-0.17, 9.2, 30.53], [-4.83, 5.58, 30.47], [-3.0, 5.43, 30.13], [-5.67, 4.01, 29.99], [-3.57, 9.48, 29.99], [-1.18, 7.78, 29.98], [-8.03, 5.76, 29.93], [-5.42, 7.04, 29.54], [-2.17, 4.45, 28.74], [-2.59, 10.91, 29.42], [-4.4, 8.37, 28.73], [-1.42, 7.38, 28.19], [-5.64, 9.12, 27.7], [-3.07, 7.89, 27.57], [-3.1, 3.95, 27.25], [-2.7, 10.94, 27.59], [-0.62, 8.66, 27.13], [1.01, 9.17, 27.68], [-2.34, 9.39, 26.62]], "relaxed_positions_A": [[-2.4, 9.16, 6.61], [-4.8, 10.35, 7.63], [-2.41, 7.04, 7.34], [-4.8, 7.16, 7.72], [-7.22, 5.19, 9.05], [-2.4, 8.14, 9.26], [-4.8, 6.81, 10.78], [-2.39, 10.22, 10.73], [-4.78, 10.28, 10.94], [-2.4, 8.49, 12.42], [-2.4, 11.88, 12.42], [-4.8, 10.19, 14.11], [-2.4, 6.79, 14.11], [-4.8, 6.79, 14.11], [-2.4, 11.88, 15.81], [-2.4, 8.49, 15.81], [-4.8, 6.79, 17.51], [-2.4, 10.19, 17.51], [-4.8, 10.19, 17.51], [-2.4, 8.49, 19.21], [-2.4, 11.88, 19.21], [-4.75, 10.17, 20.65], [-2.48, 6.73, 20.89], [-4.92, 6.79, 20.42], [-2.41, 11.52, 22.4], [-1.93, 8.78, 22.37], [-5.31, 6.9, 25.2], [-2.4, 10.12, 23.98], [-4.51, 9.66, 23.51], [-3.28, 12.27, 24.93], [-7.2, 9.16, 6.61], [-0.0, 3.56, 7.63], [-7.21, 7.04, 7.34], [0.0, 0.37, 7.72], [2.39, 5.19, 9.05], [-7.2, 8.14, 9.26], [0.0, 0.02, 10.78], [2.41, 3.43, 10.73], [0.02, 3.49, 10.94], [-7.2, 8.49, 12.42], [2.4, 5.09, 12.42], [0.0, 3.4, 14.11], [-7.2, 6.79, 14.11], [0.0, 0.0, 14.11], [2.4, 5.09, 15.81], [-7.2, 8.49, 15.81], [0.0, 0.0, 17.51], [2.4, 3.4, 17.51], [0.0, 3.4, 17.51], [-7.2, 8.49, 19.21], [2.4, 5.09, 19.21], [-0.01, 3.49, 20.79], [-7.19, 6.83, 20.84], [-0.04, 0.26, 20.63], [3.05, 4.92, 22.46], [-7.22, 8.76, 22.5], [-0.08, 0.89, 23.81], [-6.92, 10.33, 24.15], [0.47, 3.89, 23.74], [2.41, 6.21, 24.81], [-2.4, 2.37, 6.61], [-4.8, 3.56, 7.63], [2.4, 7.04, 7.34], [0.0, 7.16, 7.72], [-2.42, 5.19, 9.05], [2.4, 8.14, 9.26], [0.0, 6.81, 10.78], [-2.39, 3.43, 10.73], [-4.78, 3.49, 10.94], [2.4, 8.49, 12.42], [-2.4, 5.09, 12.42], [0.0, 10.19, 14.11], [2.4, 6.79, 14.11], [0.0, 6.79, 14.11], [-2.4, 5.09, 15.81], [2.4, 8.49, 15.81], [0.0, 6.79, 17.51], [-2.4, 3.4, 17.51], [0.0, 10.19, 17.51], [2.4, 8.49, 19.21], [-2.4, 5.09, 19.21], [-4.63, 3.41, 20.83], [2.38, 6.83, 20.89], [-0.13, 6.72, 20.62], [-2.25, 4.75, 22.17], [2.22, 8.53, 22.53], [-0.11, 6.91, 23.8], [-2.54, 3.98, 24.53], [-4.85, 3.83, 24.03], [-2.68, 6.15, 24.57], [-4.61, 11.12, 46.86], [3.48, 7.5, 46.1], [1.82, 6.94, 46.65], [-5.14, 12.66, 46.19], [-0.78, 2.31, 46.46], [-0.63, 6.2, 46.25], [1.43, 3.93, 45.85], [1.02, 5.61, 45.58], [-6.75, 9.95, 45.01], [-5.01, 12.52, 44.28], [0.19, 2.74, 45.03], [-7.84, 8.67, 44.3], [3.77, 7.34, 44.16], [1.19, 6.05, 43.8], [-5.98, 11.08, 43.77], [1.5, 9.05, 43.77], [-0.64, 3.71, 43.63], [-7.27, 7.25, 43.3], [2.21, 7.45, 43.22], [0.41, 4.87, 42.66], [-6.17, 10.82, 41.99], [-0.77, 5.77, 41.59], [1.67, 4.12, 41.56], [-7.71, 7.23, 41.47], [2.15, 7.57, 41.4], [-5.37, 12.2, 41.08], [-3.57, 12.44, 40.79], [-6.58, 8.19, 40.38], [3.03, 6.49, 40.19], [1.23, 3.96, 39.78], [-0.57, 3.71, 39.5], [-7.46, 9.26, 39.18], [1.9, 5.53, 39.1], [-3.13, 2.42, 39.01], [-0.77, 0.68, 38.98], [-1.36, 2.35, 38.54], [-9.19, 6.56, 37.91], [-7.36, 9.13, 37.35], [2.36, 5.51, 37.32], [-5.43, 12.09, 37.06], [1.55, 3.94, 36.75], [-1.18, 2.63, 36.74], [-8.38, 7.73, 36.74], [-0.85, 5.64, 36.72], [1.77, 7.0, 36.41], [-4.85, 10.6, 36.16], [-0.16, 4.04, 36.13], [-1.99, 1.47, 35.56], [-8.56, 7.44, 34.93], [-3.17, 2.38, 34.49], [-0.73, 0.72, 34.47], [-5.31, 10.63, 34.38], [-0.25, 4.17, 34.3], [-7.77, 8.8, 33.98], [-5.97, 9.05, 33.69], [-4.18, 11.59, 33.29], [0.63, 3.1, 33.09], [3.63, 7.35, 32.68], [1.83, 7.11, 32.4], [-5.06, 12.66, 32.08], [-0.5, 2.14, 32.0], [-0.73, 5.81, 31.91], [1.63, 4.07, 31.89], [1.04, 5.73, 31.47], [-6.78, 9.96, 30.8], [-4.97, 12.55, 30.26], [-0.06, 2.16, 30.19], [-7.84, 8.77, 29.86], [3.92, 7.36, 29.71], [1.24, 5.98, 29.69], [-5.95, 11.12, 29.64], [1.37, 9.06, 29.31], [-0.61, 3.57, 29.15], [-7.27, 7.31, 28.84], [2.21, 7.42, 29.16], [0.5, 4.84, 28.43], [-6.11, 10.69, 27.84], [-0.96, 5.58, 27.57], [1.81, 4.51, 27.19], [-7.78, 7.28, 27.11], [2.09, 7.59, 27.3], [-5.38, 12.09, 26.8], [-3.63, 12.49, 26.76], [2.6, 6.06, 26.57], [0.2, 7.72, 46.86], [-1.32, 10.9, 46.1], [-2.98, 10.33, 46.65], [-0.34, 9.26, 46.19], [-5.58, 5.7, 46.46], [-5.43, 9.6, 46.25], [-3.37, 7.32, 45.85], [-3.78, 9.01, 45.58], [-1.95, 6.56, 45.01], [-0.21, 9.12, 44.28], [-4.61, 6.14, 45.03], [-3.04, 5.27, 44.3], [-1.03, 10.73, 44.16], [-3.61, 9.44, 43.8], [-1.18, 7.69, 43.77], [-3.3, 12.45, 43.77], [-5.44, 7.1, 43.63], [-2.46, 3.85, 43.3], [-2.59, 10.84, 43.22], [-4.4, 8.26, 42.66], [-1.37, 7.42, 41.99], [-5.57, 9.17, 41.59], [-3.13, 7.51, 41.56], [-2.91, 3.84, 41.47], [-2.65, 10.96, 41.4], [-0.57, 8.8, 41.08], [1.23, 9.05, 40.79], [-1.77, 4.8, 40.38], [-1.77, 9.89, 40.19], [-3.57, 7.35, 39.78], [-5.37, 7.11, 39.5], [-2.66, 5.87, 39.18], [-2.9, 8.93, 39.1], [-7.94, 5.81, 39.01], [-5.57, 4.07, 38.98], [-6.16, 5.74, 38.54], [-4.38, 3.16, 37.91], [-2.56, 5.74, 37.35], [-2.45, 8.9, 37.32], [-0.63, 8.7, 37.06], [-3.25, 7.33, 36.75], [-5.99, 6.03, 36.74], [-3.58, 4.33, 36.74], [-5.66, 9.03, 36.72], [-3.03, 10.39, 36.41], [-0.05, 7.2, 36.16], [-4.96, 7.43, 36.13], [-6.79, 4.86, 35.56], [-3.76, 4.04, 34.93], [-7.97, 5.77, 34.49], [-5.54, 4.12, 34.47], [-0.51, 7.23, 34.38], [-5.06, 7.57, 34.3], [-2.97, 5.41, 33.98], [-1.17, 5.65, 33.69], [0.63, 8.19, 33.29], [-4.17, 6.49, 33.09], [-1.17, 10.75, 32.68], [-2.97, 10.5, 32.4], [-0.25, 9.26, 32.08], [-5.3, 5.53, 32.0], [-5.54, 9.21, 31.91], [-3.17, 7.47, 31.89], [-3.76, 9.13, 31.47], [-1.99, 6.57, 30.82], [-0.19, 9.16, 30.25], [-4.84, 5.55, 30.19], [-3.02, 5.42, 29.8], [-5.67, 3.97, 29.67], [-3.57, 9.43, 29.7], [-1.18, 7.73, 29.68], [-8.06, 5.74, 29.62], [-5.45, 7.0, 29.22], [-2.18, 4.4, 28.46], [-2.61, 10.9, 29.19], [-4.44, 8.33, 28.45], [-1.4, 7.27, 27.92], [-5.56, 9.12, 27.32], [-3.05, 7.85, 27.29], [-3.14, 3.93, 26.98], [-2.66, 10.99, 27.31], [-0.61, 8.59, 26.83], [1.03, 9.14, 27.41], [-2.26, 9.38, 26.66]], "largest_force_eV_per_A": 0.134}, "notes_on_the_results": {"warnings": ["CsPbF₃'s bare levels, and so the dipole, are those of its partly filled plane, and may be far from a real surface's. So may the line-up, where the crystals hardly bond.", "Alone, the slab of Ge₃N₄ has states deep in its gap, as a face that isn't fully reconstructed does. Its bare levels, the dipole and the work may therefore be far from a real surface's, and so may the line-up where the crystals hardly bond.", "The joined cell has rearranged, moving an atom of F in CsPbF₃ by 1.8 Å, and another search could end elsewhere.", "Alone, the slab of CsPbF₃ has rearranged, moving an atom of F by 1.3 Å, much as in the joined cell. Its bare levels are that slab's, and the work is measured against it.", "The comparison with measurements had no search of the whole zone, and took every spin–orbit shift from r²SCAN, so it doesn't test how the edges of CsPbF₃ are found here."]}, "run_times": ["structure search with the learned potential PET-MAD and D3 (258 atoms): 1,126 s on 16 vCPUs (AMD EPYC).", "r²SCAN+rVV10 potentials and edges of a bulk crystal in our DFT code, 2 runs (5 to 28 atoms): 5 to 26 s each on 16 vCPUs (AMD EPYC).", "HSE06 band edges of a bulk crystal in our DFT code (5 atoms): 5 s on 16 vCPUs (AMD EPYC).", "HSE06 band edges of a bulk crystal in our DFT code (28 atoms): 16 s on 60 vCPUs (AMD EPYC).", "r²SCAN+rVV10 relaxation of a slab in our DFT code, 3 runs (90 to 258 atoms): 67 to 3,418 s each on 16 vCPUs (AMD EPYC).", "r²SCAN+rVV10 single point of a slab in our DFT code (258 atoms): 336 s on 60 vCPUs (AMD EPYC).", "r²SCAN+rVV10 single point of a slab in our DFT code, 2 runs (90 to 168 atoms): 50 to 204 s each on 16 vCPUs (AMD EPYC).", "HSE06 band edges of CsPbF₃, at listed points and over the zone, in our DFT code (5 atoms): 9 s on 16 vCPUs (AMD EPYC).", "HSE06 band edges of CsPbF₃ over the zone, without and with spin–orbit coupling, each started from r²SCAN, in our DFT code (5 atoms): 24 s on 16 vCPUs (Intel Xeon).", "HSE06 band edges of Ge₃N₄, at listed points and over the zone, in our DFT code (28 atoms): 27 s on 16 vCPUs (AMD EPYC)."]}